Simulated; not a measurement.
{"formula": "Na3Lu(CO3)3", "space_group": "Ama2", "property": "Bader charges", "method": {"name": "r²SCAN, with Bader's analysis of the density", "program": "our DFT code", "known_error": "In our tests on over 100 crystals, our DFT code's and VASP's mean charges of an element differed by 0.01 e in the median, and by about 0.3 e at most, in perchlorates, where our DFT code's match a calculation with all the electrons."}, "notes": ["A Bader charge is not an oxidation state: in a salt it's usually smaller, and in an alloy it also counts how the atoms share the space.", "Our own script averages the atoms' charges, and gives any maximum of the density on a bond between two like atoms of a non-metal or metalloid to those atoms.", "The remaining notes are on the crystal's structure and ground state.", "The gap in r²SCAN is typically 20 to 30% too narrow, by our tests."], "values": {"mean_charges_e": {"Na": 0.9, "Lu": 2.29, "C": 2.37, "O": -1.34}, "mean_basin_volumes_Å3": {"Na": 8.0, "Lu": 11.6, "C": 3.3, "O": 14.8}}, "structure": {"cell": {"a": 9.78, "b": 10.816, "c": 6.956}, "sites": [["Na", "4a", 0, 0, 0], ["Na", "4b", 0.25, 0.0196, 0.3129], ["Na", "4b", 0.25, 0.298, 0.4268], ["Lu", "4b", 0.25, 0.2277, 0.9253], ["C", "4b", 0.25, 0.0137, 0.7012], ["C", "8c", 0.0018, 0.2907, 0.7532], ["O", "4b", 0.25, 0.0138, 0.8895], ["O", "4b", 0.25, 0.1199, 0.6192], ["O", "4b", 0.25, 0.4125, 0.1073], ["O", "8c", 0.0149, 0.1876, 0.8398], ["O", "8c", 0.1103, 0.358, 0.734], ["O", "8c", 0.1144, 0.1712, 0.1916]], "relaxed_in": "r²SCAN", "starting_structure": "a guess, made by putting other elements into another crystal's structure, and relaxing or resizing it with learned potentials"}, "ground_state": {"method": "r²SCAN", "program": "our DFT code", "energy_above_hull_meV_per_atom": 0, "magnetic_order": "none"}, "notes_on_the_results": {"notes": ["The basins leave out 3% of the cell, where the density is under 0.001 electrons per bohr³."]}, "run_times": {"this_property": ["Our DFT code, r²SCAN single point with Bader charges (32 atoms, 108 k-points): 28 s on 16 vCPUs (Intel Xeon)."]}}